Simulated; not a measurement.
{"formula": "La3Al5", "space_group": "Cmcm", "property": "orbital make-up of the electronic states", "method": {"name": "r²SCAN, with Löwdin's projections of the states", "program": "our DFT code", "known_error": "In our tests on 61 crystals, our DFT code and VASP agreed within 0.05 eV on a centre and 1 point on a share nine times in ten, but another choice of orbitals often changes a share by 10 to 60% of itself, and typically moves a centre by 0.1 eV, or by 0.3 for an early metal's d and 0.7 for a metal's p."}, "notes": ["Our DFT code projects the states on free atoms' orbitals, made orthogonal by Löwdin's method, and our own script averages over energy, so counts and shares are approximate.", "A shell's centre is the mean energy of the middle 80% of its filled states, over all its element's atoms, and its marks are the means around their 10% and 90% points. Its count includes its share of the bonds, so a formally empty shell has one too.", "Energies are from the Fermi level, and states are counted down to −12 eV, or −17 for La 5d and Al 3p. A shell may have gaps between its marks, so its centre is a mean and needn't be a level. Weight in a distant band can pull a mark far out, and the centre too.", "Densities of states are of both spins, and are converged to about 5%, except beside narrow peaks and in dips. Those at the Fermi level are averaged over about 0.1 eV, so beside a steep edge they take in its tail.", "The rest of the states lies in shells that aren't named, such as most elements' outer s, or in no orbital, as between the atoms. Most metals' empty p shells aren't projected on, so their neighbours' counts and shares take in part of that weight.", "The d shell of La is wide enough to take in part of the neighbours' states, so its weight in the filled states and at the Fermi level can be too high.", "The f shell of La is empty in the free atom, so its count is mixed in from other states, and its weight in the filled states and at the Fermi level depends much on the projection."], "values": {"filled_shells": {"La 5d": {"electrons_per_atom": 2.2, "centre_eV": -1.5, "lower_mark_eV": -4.4, "upper_mark_eV": -0.2}, "La 4f": {"electrons_per_atom": 0.1, "centre_eV": -1.06, "lower_mark_eV": -3.5, "upper_mark_eV": -0.2}, "Al 3p": {"electrons_per_atom": 2.1, "centre_eV": -2.02, "lower_mark_eV": -6.2, "upper_mark_eV": -0.4}}, "states_at_the_fermi_level_per_eV_per_atom": 0.64, "mean_states_per_eV_per_atom_in_ranges_from_the_fermi_level": {"−1.5 to 0 eV": 0.87, "−0.3 to 0 eV": 0.74, "0 to 0.3 eV": 0.56, "0 to 1.5 eV": 0.51}, "shares_at_the_fermi_level_percent": {"La 5d": 57, "Al 3p": 33, "La 4f": 4, "the rest": 6}, "states_at_the_fermi_level_per_eV_per_atom_of_its_element": {"La 5d": 0.98, "La 4f": 0.067, "Al 3p": 0.34}}, "structure": {"cell": {"a": 10.304, "b": 8.303, "c": 9.808}, "sites": [["La", "4c", 0, 0.1398, 0.25], ["La", "8e", 0.2902, 0, 0], ["Al", "4c", 0, 0.5317, 0.25], ["Al", "8f", 0, 0.2092, 0.5813], ["Al", "8g", 0.2012, 0.7656, 0.25]], "relaxed_in": "r²SCAN", "starting_structure": "a guess, made by putting other elements into another crystal's structure, and relaxing or resizing it with learned potentials"}, "ground_state": {"method": "r²SCAN", "program": "our DFT code", "energy_above_hull_meV_per_atom": 71, "magnetic_order": "none"}, "notes_on_the_results": {"notes": ["Within 1.5 eV of the Fermi level the density of states, per eV and atom and averaged over about 0.1 eV, is highest (1.06) at −1.15 eV. It stays above half of that from −1.73 to +0.53 eV, which reaches beyond those 1.5 eV. Within 1.5 eV of the Fermi level it is lowest (0.35) at +0.80 eV."]}, "run_times": {"this_property": ["Our DFT code, r²SCAN single point with density of states (16 atoms, 144 k-points, 700-point k-mesh for the density of states): 42 s on 16 vCPUs (AMD EPYC)."]}}